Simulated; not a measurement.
{"formula": "Ca5Sn2Sb6", "space_group": "Pbam", "property": "orbital make-up of the electronic states", "method": {"name": "r²SCAN+rVV10, with Löwdin's projections of the states", "program": "our DFT code", "known_error": "In our tests on 61 crystals, our DFT code and VASP agreed within 0.05 eV on a centre and 1 point on a share nine times in ten, but another choice of orbitals often changes a share by 10 to 60% of itself, and typically moves a centre by 0.1 eV, or by 0.3 for an early metal's d and 0.7 for a metal's p."}, "notes": ["Our DFT code projects the states on free atoms' orbitals, made orthogonal by Löwdin's method, and our own script averages over energy, so counts and shares are approximate.", "A shell's centre is the mean energy of the middle 80% of its filled states, over all its element's atoms, and its marks are the means around their 10% and 90% points. Its count includes its share of the bonds, so a formally empty shell has one too.", "Energies are from the valence-band top, and states are counted down to −17 eV. A shell may have gaps between its marks, so its centre is a mean and needn't be a level. Weight in a distant band can pull a mark far out, and the centre too.", "The shares of the highest filled and the lowest empty state are means over any states that are degenerate with them. Those within 0.3 eV can differ, since a flatter band nearby can outweigh that state.", "The rest of the states lies in shells that aren't named, such as most elements' outer s, or in no orbital, as between the atoms. Most metals' empty p shells aren't projected on, so their neighbours' counts and shares take in part of that weight.", "The empty d shell of Ca is projected on for the shares, and not for the counts.", "The d shell of Ca is wide enough to take in part of the neighbours' states, so its weight in the filled states can be too high.", "These states are calculated without spin–orbit coupling, which would split Sb 5p and Sn 5p, and could mix or swap the make-up of the band edges.", "The remaining notes are on the crystal's structure and ground state.", "The ground state's band edges weren't searched for again with spin–orbit coupling, so its gap with that may be too wide. The ground state's two gaps alone don't show whether spin–orbit coupling has inverted the bands."], "caution": "The crystal's structure or ground state is in some doubt; see the notes after the results.", "structure": {"cell": {"a": 12.285, "b": 14.587, "c": 4.418}, "sites": [["Ca", "2a", 0, 0, 0], ["Ca", "4g", 0.1282, 0.2349, 0], ["Ca", "4g", 0.1301, 0.56, 0], ["Sn", "4h", 0.2228, 0.8921, 0.5], ["Sb", "4g", 0.1251, 0.7976, 0], ["Sb", "4h", 0.0488, 0.3725, 0.5], ["Sb", "4h", 0.1723, 0.0809, 0.5]], "relaxed_in": "r²SCAN+rVV10", "starting_structure": "a guess, made by putting other elements into another crystal's structure, and relaxing or resizing it with learned potentials"}, "values": {"filled_shells": {"Sn 5s": {"electrons_per_atom": 1.4, "centre_eV": -8.41, "lower_mark_eV": -11.1, "upper_mark_eV": -5.6}, "Sn 5p": {"electrons_per_atom": 2.6, "centre_eV": null, "lower_mark_eV": null, "upper_mark_eV": -2.0}, "Sb 5s": {"electrons_per_atom": 1.7, "centre_eV": -9.19, "lower_mark_eV": -10.7, "upper_mark_eV": -5.3}, "Sb 5p": {"electrons_per_atom": 4.2, "centre_eV": -2.35, "lower_mark_eV": -4.6, "upper_mark_eV": -0.9}}, "shares_within_0.3_eV_of_the_valence_band_top_percent": {"Sb 5p": 81, "Ca 3d": 11, "Sn 5p": 3, "Sb 5s": 1, "the rest": 4}, "shares_within_0.3_eV_of_the_conduction_band_bottom_percent": {"Sb 5p": 39, "Sn 5s": 22, "Ca 3d": 19, "Sn 5p": 7, "Sb 5s": 4, "the rest": 9}, "shares_of_the_highest_filled_state_percent": {"Sb 5p": 82, "Ca 3d": 9, "Sn 5p": 2, "Sb 5s": 2, "the rest": 4}, "shares_of_the_lowest_empty_state_percent": {"Sb 5p": 38, "Sn 5s": 24, "Ca 3d": 19, "Sn 5p": 7, "Sb 5s": 4, "the rest": 9}}, "ground_state": {"method": "r²SCAN+rVV10", "program": "our DFT code", "energy_above_hull_meV_per_atom": 0, "magnetic_order": "none"}, "notes_on_the_results": {"notes": ["Part of Sn 5p lies far down, among the s bands, which pull its lower mark down to −9.5 eV, and can pull its centre too, which comes out at −4.25 eV, so neither is given as a value.", "The remaining notes are on the crystal's structure and ground state.", "In r²SCAN+rVV10, a gap as narrow as this crystal's is often half the real one, or less."]}, "run_times": {"this_property": ["Our DFT code, r²SCAN+rVV10 single point with density of states, 2 runs (26 atoms, 63 k-points, 260-point k-mesh for the density of states): 2.4 to 3.2 min each on 16 vCPUs (Intel Xeon).", "Of these, the runs added for the analysis of the shells (methods run: r²SCAN+rVV10) used 39 vCPU-minutes.", "Of these, the runs added for the analysis of the band edges (methods run: r²SCAN+rVV10) used 52 vCPU-minutes.", "A calculation may also rest on runs that weren't added for it."]}}